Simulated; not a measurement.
{"material": "P6₃/mmc MoSe₂(0001) on R-3m La₂GeI₂(0001)", "family": "junctions of semiconductors and insulators", "design": {"substrate": "La2GeI2", "film": "MoSe2", "fit": 1}, "method": "One abrupt interface between two stoichiometric slabs in vacuum, at 0 K, with the film strained to the substrate. Indices are on the axes of each space group's standard setting. Each crystal was relaxed beforehand in r²SCAN+rVV10 in VASP. The learned potential PET-MAD ranked its faces and endings, and with D3 chose the arrangement, and but for magnetic metals and some other magnets set the film's thinning and inner displacements and each slab's far face, which DFT holds as they are. r²SCAN+rVV10 in our DFT code (PAW, 480 eV, dipole correction) relaxed up to 6 Å on each side of the interface, and the same atoms of each slab alone, for up to three pairs of endings. The values are those of the pair with the highest work of separation less the cost of its two cuts, which is the potential's less what the bare slabs gain in DFT. Band edges are those of the unstrained bulk crystals in HSE06, plus any spin–orbit shift from r²SCAN in VASP, lined up by the atoms' potentials in each slab's middle, and followed to the interface along any field there.", "check_against_measurements": {"summary": "The valence offsets were compared with published measurements on 103 pairs, whatever face was measured, and the conduction offsets on 40, many of them derived from measured gaps. They were 0.91 and 0.93 eV off (root mean square). Half of the valence offsets were within 0.38 eV, but 19 missed by over 1 eV, and the worst by 3.9 eV. Sorted afterwards, those with a face that is said to be made neutral by a partly filled plane, or with a warning of a field, did no better than predicting no change, and those with a gap of over 6 eV were about 1.2 eV off. The work and the dipole are unchecked. About a fifth of the library was added after this comparison: most of its magnets, ordered alloys and semimetals, every crystal of over 24 atoms, and those with Pr, Nd or a noble gas.", "properties": {"valence offset": {"bar": "missed, with a mean error in a change of 0.92 eV, against a bar of 0.35 and 1.76 for predicting no change", "least_change_taken_as_resolved": "0.95 eV"}, "conduction offset": {"bar": "missed, with a mean error in a change of 0.70 eV, against a bar of 0.35 and 1.42 for predicting no change", "least_change_taken_as_resolved": "0.95 eV"}}}, "known_limit": "Our DFT code often warns that a k-mesh, which is shifted off Γ, lacks the crystal's symmetry. For 107 bulk crystals with that warning, the HSE06 gaps were within 0.1 eV of VASP's. Its effect on the slabs is untested.", "warnings": ["Nothing tests how far the two crystals would react in time, or whether this interface could be grown. Other faces, endings or oxygen contents can give very different values."], "substrate": {"formula": "La2GeI2", "space_group": "R-3m", "lattice_lengths_A": [4.477, 4.477, 32.445], "face": "(0001)", "cells_in_the_ending": 1, "outer_planes_before_relaxing": "I, La at 2.1 Å", "on_the_relaxed_bare_face": "each element's outermost atom lies at a depth of 0.0 Å for I, 2.1 Å for La and 3.8 Å for Ge", "hse06_gap_eV": 0.64, "r2scan_rvv10_gap_without_spin_orbit_coupling_eV": 0.61, "spin_orbit_coupling_included": true, "bare_ionisation_energy_eV": 5.1, "bare_electron_affinity_eV": 4.47}, "film": {"formula": "MoSe2", "space_group": "P6_3/mmc", "lattice_lengths_A": [3.31, 3.31, 13.126], "face": "(0001)", "cells_in_the_ending": 1, "outer_planes_before_relaxing": "Se, Mo at 1.7 Å", "on_the_relaxed_bare_face": "each element's outermost atom lies at a depth of 0.0 Å for Se and 1.6 Å for Mo", "note": "The lattice lengths are the unstrained crystal's, and the bare levels the strained film's.", "hse06_gap_eV": 1.4, "r2scan_rvv10_gap_without_spin_orbit_coupling_eV": 1.0, "spin_orbit_coupling_included": true, "bare_ionisation_energy_eV": 5.49, "bare_electron_affinity_eV": 4.09}, "fit": "7 cells of MoSe₂(0001) on 4 of La₂GeI₂(0001), with [1-540] along [1-210], in 69.4 Å² and 144 atoms; the film is strained by +2.2% and +2.2% in the plane and −0.9% along its normal", "values": {"valence_offset_eV": -0.33, "conduction_offset_eV": 0.43, "work_of_separation_J_per_m2": 0.22, "shortest_distance_across_A": 3.76, "interface_dipole_eV": 0.06, "alignment": "straddling (type I), with the lower conduction edge in La₂GeI₂ and the higher valence edge in La₂GeI₂"}, "standard_errors": {}, "definitions": {"valence_offset_eV": "The film's valence edge less the substrate's.", "conduction_offset_eV": "The film's conduction edge less the substrate's.", "work_of_separation_J_per_m2": "The energy to part the interface into two relaxed slabs, with the film still strained.", "shortest_distance_across_A": "The shortest distance between an atom of the substrate and one of the film.", "interface_dipole_eV": "How far joining raises the film's levels against the substrate's, from where a common vacuum level puts them."}, "search": ["the learned potential PET-MAD, with D3's dispersion, relaxed 32 placings, and has a work of separation of 0.21 J/m² for this one", "La₂GeI₂ ends, before relaxing and in one cell of its face, in I, La at 2.1 Å", "MoSe₂ ends, before relaxing and in one cell of its face, in Se, Mo at 1.7 Å"], "other_endings": [], "bonding": "shortest distance across 3.76 Å (Se–I, the film's atom first); contacts within 1.17 times their covalent radii and 0.7 Å of both atoms' shortest: none", "structure": {"cell_A": [[8.954, 0.0, 0.0], [-4.477, 7.755, 0.0], [0.0, 0.0, 69.12]], "symbols": "I La Ge La I I La Ge La I I La Ge La I I La Ge La I I La Ge La I I La Ge La I I La Ge La I I La Ge La I I La Ge La I I La Ge La I I La Ge La I I La Ge La I Se Mo Se Se Mo Se Se Mo Se Se Mo Se Se Mo Se Se Mo Se Se Mo Se Se Mo Se Se Mo Se Se Mo Se Se Mo Se Se Mo Se Se Mo Se Se Mo Se Se Mo Se Se Mo Se Se Mo Se Se Mo Se Se Mo Se Se Mo Se Se Mo Se Se Mo Se Se Mo Se Se Mo Se Se Mo Se Se Mo Se Se Mo Se Se Mo Se", "substrate_atoms": 60, "positions_from_the_learned_potential_A": [[2.24, 3.88, 6.8], [2.24, 1.29, 8.88], [-0.0, 2.59, 10.55], [2.24, 3.88, 12.23], [2.24, 1.29, 14.3], [-0.0, 2.58, 17.64], [0.0, 0.0, 19.7], [2.24, 1.29, 21.37], [-0.0, 2.58, 23.05], [0.0, 0.0, 25.11], [2.24, 1.29, 28.45], [0.0, 2.58, 30.51], [4.48, 7.75, 32.19], [2.24, 1.29, 33.88], [0.02, 2.6, 35.93], [4.48, 0.01, 6.8], [-0.0, 5.17, 8.88], [-2.24, 6.47, 10.55], [-0.0, 7.75, 12.23], [0.0, 5.17, 14.3], [-2.24, 6.46, 17.64], [-2.24, 3.88, 19.7], [0.0, 5.17, 21.37], [-2.24, 6.46, 23.05], [-2.24, 3.88, 25.11], [-0.0, 5.17, 28.45], [-2.24, 6.46, 30.51], [6.71, 3.88, 32.19], [-0.0, 5.17, 33.87], [-2.23, 6.44, 35.93], [-2.24, 3.88, 6.8], [6.71, 1.29, 8.88], [4.48, 2.59, 10.55], [6.72, 3.88, 12.23], [6.72, 1.29, 14.3], [4.48, 2.58, 17.64], [4.48, 0.0, 19.7], [6.72, 1.29, 21.37], [4.48, 2.58, 23.05], [4.48, 0.0, 25.11], [6.72, 1.29, 28.45], [4.48, 2.58, 30.51], [4.48, 0.0, 32.19], [6.72, 1.29, 33.88], [4.48, 2.58, 35.94], [-0.0, 0.01, 6.8], [4.48, 5.17, 8.88], [2.24, 6.47, 10.55], [4.48, 7.75, 12.23], [4.48, 5.17, 14.3], [2.24, 6.46, 17.64], [2.24, 3.88, 19.7], [4.48, 5.17, 21.37], [2.24, 6.46, 23.05], [2.24, 3.88, 25.11], [4.48, 5.17, 28.45], [2.24, 6.46, 30.51], [2.24, 3.87, 32.19], [4.47, 5.17, 33.88], [2.22, 6.47, 35.93], [5.31, 5.88, 62.32], [5.94, 4.03, 60.69], [5.3, 5.88, 59.06], [5.94, 4.03, 55.82], [5.3, 5.88, 54.18], [5.94, 4.03, 52.54], [5.29, 5.88, 49.31], [5.93, 4.03, 47.68], [5.29, 5.88, 46.04], [5.92, 4.03, 42.81], [5.28, 5.89, 41.19], [5.92, 4.04, 39.55], [7.23, 0.34, 62.32], [3.39, 6.25, 60.69], [7.22, 0.34, 59.06], [3.39, 6.25, 55.82], [7.22, 0.34, 54.18], [3.39, 6.25, 52.54], [7.21, 0.34, 49.31], [3.37, 6.25, 47.68], [7.21, 0.34, 46.04], [3.35, 6.25, 42.81], [7.19, 0.35, 41.19], [3.36, 6.26, 39.56], [2.11, 4.77, 62.32], [2.75, 2.93, 60.69], [2.11, 4.77, 59.06], [2.75, 2.93, 55.82], [2.11, 4.77, 54.18], [2.75, 2.93, 52.54], [2.09, 4.77, 49.31], [2.73, 2.92, 47.68], [2.09, 4.77, 46.04], [2.72, 2.94, 42.81], [2.08, 4.78, 41.18], [2.71, 2.93, 39.55], [4.67, 2.56, 62.32], [5.31, 0.71, 60.69], [4.67, 2.56, 59.06], [5.3, 0.71, 55.82], [4.66, 2.56, 54.18], [5.3, 0.71, 52.54], [4.65, 2.56, 49.31], [5.29, 0.71, 47.68], [4.65, 2.56, 46.04], [5.27, 0.72, 42.81], [4.64, 2.56, 41.18], [5.28, 0.71, 39.55], [-0.45, 6.99, 62.32], [0.19, 5.14, 60.69], [-0.45, 6.99, 59.06], [0.19, 5.14, 55.82], [-0.45, 6.99, 54.18], [0.19, 5.14, 52.54], [-0.46, 6.99, 49.31], [0.18, 5.14, 47.68], [-0.46, 6.99, 46.04], [0.16, 5.15, 42.81], [-0.48, 6.99, 41.18], [0.16, 5.15, 39.54], [-1.09, 3.67, 62.32], [-0.45, 1.82, 60.69], [-1.09, 3.66, 59.06], [-0.45, 1.82, 55.82], [-1.09, 3.67, 54.18], [-0.45, 1.82, 52.54], [-1.1, 3.66, 49.31], [-0.46, 1.82, 47.68], [-1.1, 3.66, 46.04], [-0.48, 1.83, 42.81], [-1.12, 3.67, 41.18], [-0.48, 1.82, 39.57], [1.47, 1.45, 62.32], [-2.37, 7.36, 60.69], [1.47, 1.45, 59.06], [-2.37, 7.36, 55.82], [1.47, 1.45, 54.18], [-2.37, 7.36, 52.54], [1.45, 1.45, 49.31], [-2.38, 7.36, 47.68], [1.45, 1.45, 46.04], [-2.4, 7.37, 42.81], [1.44, 1.46, 41.19], [-2.4, 7.37, 39.56]], "relaxed_positions_A": [[2.24, 3.88, 6.8], [2.24, 1.29, 8.88], [-0.0, 2.59, 10.55], [2.24, 3.88, 12.23], [2.24, 1.29, 14.3], [0.0, 2.58, 17.64], [0.0, 0.0, 19.7], [2.24, 1.29, 21.37], [0.0, 2.58, 23.05], [0.0, 0.0, 25.11], [2.24, 1.29, 28.45], [0.0, 2.58, 30.51], [4.47, 7.76, 32.2], [2.24, 1.29, 33.88], [0.01, 2.6, 35.92], [4.48, 0.01, 6.8], [-0.0, 5.17, 8.88], [-2.24, 6.47, 10.55], [0.0, 7.75, 12.23], [0.0, 5.17, 14.3], [-2.24, 6.46, 17.64], [-2.24, 3.88, 19.7], [0.0, 5.17, 21.37], [-2.24, 6.46, 23.05], [-2.24, 3.88, 25.11], [0.0, 5.17, 28.45], [-2.24, 6.46, 30.51], [6.71, 3.88, 32.19], [-0.01, 5.17, 33.86], [-2.24, 6.44, 35.92], [-2.24, 3.88, 6.8], [6.71, 1.29, 8.88], [4.48, 2.59, 10.55], [6.72, 3.88, 12.23], [6.72, 1.29, 14.3], [4.48, 2.58, 17.64], [4.48, 0.0, 19.7], [6.72, 1.29, 21.37], [4.48, 2.58, 23.05], [4.48, 0.0, 25.11], [6.72, 1.29, 28.45], [4.48, 2.58, 30.51], [4.48, 0.0, 32.19], [6.71, 1.3, 33.88], [4.48, 2.58, 35.94], [-0.0, 0.01, 6.8], [4.48, 5.17, 8.88], [2.24, 6.47, 10.55], [4.48, 7.75, 12.23], [4.48, 5.17, 14.3], [2.24, 6.46, 17.64], [2.24, 3.88, 19.7], [4.48, 5.17, 21.37], [2.24, 6.46, 23.05], [2.24, 3.88, 25.11], [4.48, 5.17, 28.45], [2.24, 6.46, 30.51], [2.24, 3.88, 32.19], [4.46, 5.17, 33.88], [2.22, 6.47, 35.93], [5.3, 5.89, 62.3], [5.93, 4.04, 60.67], [5.29, 5.89, 59.05], [5.93, 4.04, 55.8], [5.29, 5.89, 54.17], [5.93, 4.04, 52.53], [5.28, 5.89, 49.3], [5.92, 4.04, 47.66], [5.28, 5.89, 46.03], [5.92, 4.04, 42.81], [5.28, 5.89, 41.19], [5.92, 4.04, 39.54], [7.21, 0.35, 62.3], [3.38, 6.26, 60.67], [7.21, 0.35, 59.05], [3.38, 6.26, 55.8], [7.21, 0.35, 54.17], [3.37, 6.26, 52.53], [7.2, 0.35, 49.3], [3.36, 6.26, 47.66], [7.2, 0.35, 46.03], [3.36, 6.25, 42.82], [7.19, 0.34, 41.19], [3.37, 6.25, 39.56], [2.1, 4.78, 62.3], [2.74, 2.93, 60.67], [2.1, 4.78, 59.05], [2.74, 2.93, 55.8], [2.1, 4.78, 54.17], [2.73, 2.93, 52.53], [2.08, 4.78, 49.3], [2.72, 2.93, 47.66], [2.08, 4.78, 46.03], [2.72, 2.94, 42.81], [2.08, 4.78, 41.18], [2.71, 2.93, 39.55], [4.66, 2.56, 62.3], [5.29, 0.72, 60.67], [4.65, 2.56, 59.05], [5.29, 0.72, 55.8], [4.65, 2.56, 54.17], [5.29, 0.72, 52.53], [4.64, 2.56, 49.3], [5.28, 0.72, 47.66], [4.64, 2.56, 46.03], [5.27, 0.72, 42.81], [4.63, 2.56, 41.17], [5.28, 0.71, 39.54], [-0.46, 7.0, 62.3], [0.18, 5.15, 60.67], [-0.46, 6.99, 59.05], [0.18, 5.15, 55.8], [-0.46, 7.0, 54.17], [0.18, 5.15, 52.53], [-0.48, 6.99, 49.3], [0.16, 5.15, 47.66], [-0.48, 6.99, 46.03], [0.16, 5.15, 42.81], [-0.48, 6.99, 41.18], [0.16, 5.15, 39.54], [-1.1, 3.67, 62.3], [-0.46, 1.83, 60.67], [-1.1, 3.67, 59.05], [-0.46, 1.83, 55.8], [-1.1, 3.67, 54.17], [-0.46, 1.83, 52.53], [-1.11, 3.67, 49.3], [-0.48, 1.82, 47.66], [-1.11, 3.67, 46.03], [-0.48, 1.83, 42.82], [-1.12, 3.67, 41.18], [-0.48, 1.82, 39.56], [1.46, 1.46, 62.3], [-2.38, 7.37, 60.67], [1.46, 1.46, 59.05], [-2.38, 7.36, 55.8], [1.46, 1.46, 54.17], [-2.38, 7.37, 52.53], [1.44, 1.46, 49.3], [-2.39, 7.36, 47.66], [1.44, 1.46, 46.03], [-2.4, 7.36, 42.82], [1.44, 1.46, 41.19], [-2.4, 7.37, 39.56]], "largest_force_eV_per_A": 0.014}, "run_times": ["structure search with the learned potential PET-MAD and D3 (144 atoms): 92 s on 16 vCPUs (Intel Xeon).", "r²SCAN+rVV10 potentials and edges of a bulk crystal in our DFT code, 2 runs (5 to 6 atoms): 5 s each on 16 vCPUs (AMD EPYC).", "HSE06 band edges of a bulk crystal in our DFT code, 2 runs (5 to 6 atoms): 9 s each on 16 vCPUs (AMD EPYC).", "r²SCAN+rVV10 relaxation of a slab in our DFT code, 3 runs (60 to 144 atoms): 36 to 700 s each on 16 vCPUs (AMD EPYC, Intel Xeon).", "r²SCAN+rVV10 single point of a slab in our DFT code (144 atoms): 431 s on 60 vCPUs (Intel Xeon).", "r²SCAN+rVV10 single point of a slab in our DFT code, 2 runs (60 to 84 atoms): 91 to 109 s each on 16 vCPUs (AMD EPYC, Intel Xeon)."]}